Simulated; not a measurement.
{"formula": "Ca11AlP9", "space_group": "Iba2", "property": "orbital make-up of the electronic states", "method": {"name": "r²SCAN, with Löwdin's projections of the states", "program": "our DFT code", "known_error": "In our tests on 61 crystals, our DFT code and VASP agreed within 0.05 eV on a centre and 1 point on a share nine times in ten, but another choice of orbitals often changes a share by 10 to 60% of itself, and typically moves a centre by 0.1 eV, or by 0.3 for an early metal's d and 0.7 for a metal's p."}, "notes": ["Our DFT code projects the states on free atoms' orbitals, made orthogonal by Löwdin's method, and our own script averages over energy, so counts and shares are approximate.", "A shell's centre is the mean energy of the middle 80% of its filled states, over all its element's atoms, and its marks are the means around their 10% and 90% points. Its count includes its share of the bonds, so a formally empty shell has one too.", "Energies are from the valence-band top, and states are counted down to −17 eV. A shell may have gaps between its marks, so its centre is a mean and needn't be a level. Weight in a distant band can pull a mark far out, and the centre too.", "The shares of the highest filled and the lowest empty state are means over any states that are degenerate with them. Those within 0.3 eV can differ, since a flatter band nearby can outweigh that state.", "The rest of the states lies in shells that aren't named, such as most elements' outer s, or in no orbital, as between the atoms. Most metals' empty p shells aren't projected on, so their neighbours' counts and shares take in part of that weight.", "The empty d shell of Ca is projected on for the shares, and not for the counts.", "The d shell of Ca is wide enough to take in part of the neighbours' states, so its weight in the filled states can be too high.", "The remaining notes are on the crystal's structure and ground state.", "The gap in r²SCAN is typically 20 to 30% too narrow, by our tests."], "values": {"filled_shells": {"Al 3p": {"electrons_per_atom": 2.0, "centre_eV": null, "lower_mark_eV": null, "upper_mark_eV": -1.6}, "P 3p": {"electrons_per_atom": 4.7, "centre_eV": -1.69, "lower_mark_eV": -3.4, "upper_mark_eV": -0.6}}, "shares_within_0.3_eV_of_the_valence_band_top_percent": {"P 3p": 79, "Ca 3d": 17, "Al 3p": 1, "the rest": 4}, "shares_within_0.3_eV_of_the_conduction_band_bottom_percent": {"Ca 3d": 70, "P 3p": 8, "Al 3p": 5, "the rest": 16}, "shares_of_the_highest_filled_state_percent": {"P 3p": 86, "Ca 3d": 9, "Al 3p": 1, "the rest": 3}, "shares_of_the_lowest_empty_state_percent": {"Ca 3d": 65, "P 3p": 12, "Al 3p": 5, "the rest": 18}}, "structure": {"cell": {"a": 10.83, "b": 11.634, "c": 15.239}, "sites": [["Ca", "4a", 0, 0, 0], ["Ca", "8c", 0.0794, 0.277, 0.0242], ["Ca", "8c", 0.0947, 0.2752, 0.3395], ["Ca", "8c", 0.1559, 0.1815, 0.6798], ["Ca", "8c", 0.182, 0.4479, 0.5543], ["Ca", "8c", 0.1851, 0.4472, 0.8118], ["Al", "4a", 0, 0, 0.2805], ["P", "4b", 0, 0.5, 0.4314], ["P", "8c", 0.0298, 0.4072, 0.1844], ["P", "8c", 0.1283, 0.1133, 0.1818], ["P", "8c", 0.1353, 0.1307, 0.8633], ["P", "8c", 0.1716, 0.1791, 0.5011]], "relaxed_in": "r²SCAN", "starting_structure": "a guess, made by putting other elements into another crystal's structure, and relaxing or resizing it with learned potentials"}, "ground_state": {"method": "r²SCAN", "program": "our DFT code", "energy_above_hull_meV_per_atom": 0, "magnetic_order": "none"}, "notes_on_the_results": {"notes": ["Part of Al 3p lies far down, among the s bands, which pull its lower mark down to −9.5 eV, and can pull its centre too, which comes out at −5.02 eV, so neither is given as a value."]}, "run_times": {"this_property": ["Our DFT code, r²SCAN single point with density of states, 2 runs (42 atoms, 3×3×3 k-mesh, 7×7×7 k-mesh for the density of states): 9.6 to 11 min each on 16 vCPUs (Intel Xeon).", "Of these, the runs added for the analysis of the shells (methods run: r²SCAN) used 2.8 vCPU-hours.", "Of these, the runs added for the analysis of the band edges (methods run: r²SCAN) used 2.6 vCPU-hours.", "A calculation may also rest on runs that weren't added for it."]}}